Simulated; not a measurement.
{"formula": "K7ZrP4", "space_group": "Pmn2_1", "property": "band gap", "method": {"name": "HSE06, without phonons or spin–orbit coupling", "program": "dft", "known_error": "We have no test on such magnets, and in our tests on 44 magnetic insulators of 3d metals HSE06 missed the measured gap by 0.7 eV on average."}, "notes": ["The least direct gap is taken within one spin.", "HSE06's band edges were sought on its k-mesh, at points where the ground state's bands lie at or near their edges, and where its own levels pointed to a narrower gap. So a place that symmetry doesn't fix is usually taken from those bands, and is only rough.", "Coordinates of k are in the reciprocal axes of the conventional cell."], "caution": "The crystal's structure or ground state is in some doubt; see the notes after the results.", "structure": {"cell": {"a": 9.97, "b": 9.107, "c": 8.129}, "sites": [["K", "2a", 0, 0.0429, 0], ["K", "2a", 0, 0.3454, 0.2037], ["K", "2a", 0, 0.9186, 0.4638], ["K", "4b", 0.2077, 0.541, 0.4854], ["K", "4b", 0.2145, 0.1669, 0.6579], ["Zr", "2a", 0, 0.68, 0.8606], ["P", "2a", 0, 0.4088, 0.7812], ["P", "2a", 0, 0.6865, 0.1704], ["P", "4b", 0.2117, 0.8167, 0.7642]], "relaxed_in": "r²SCAN+rVV10", "starting_structure": "a guess, made by putting other elements into another crystal's structure, and relaxing or resizing it with learned potentials"}, "values": {"band_gap_eV": 0.26, "gap_type": "indirect", "valence_top_at": "zone-boundary point k = (0, 0.5, 0.5)", "conduction_bottom_at": "near k = (0.33, 0, 0)", "least_direct_gap_eV": 0.32, "least_direct_gap_at": "near k = (0.24, 0.45, 0.04)", "sizes_of_the_largest_moments_within_atomic_spheres_μB": {"P": 0.2}}, "ground_state": {"method": "r²SCAN+rVV10", "program": "dft", "energy_above_hull_meV_per_atom": 2, "band_gap_eV": 0.0, "magnetic_order": "ferromagnetic", "kind_of_order_is_decided_in_this_method": false}, "notes_on_the_results": {"notes": ["Both edges belong to the minority spin.", "The remaining notes are on the crystal's structure and ground state.", "The magnetic order is undecided, since a rougher run with opposed spins, which are slight within the atomic spheres, ended near or below parallel spins and wasn't followed up. DFT often gives a metal weak moments that the real one lacks, so this one's may not be real.", "The ground state's Fermi level lies about 0.1 eV below a gap of about 1.9 eV, with 2 holes between them for every 24 atoms."]}, "run_times": {"this_property": ["HSE06 single point with band energies, 2 runs (24 atoms, 3×3×3 k-mesh, spin-polarised): 2.5 min (bands at 13 k-points) and 6.3 min (bands at 26 k-points) on 32 vCPUs (Intel Xeon)."]}}